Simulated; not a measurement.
{"formula": "MnV3S6", "space_group": "P6_322", "property": "orbital make-up of the electronic states", "method": {"name": "r²SCAN, with Löwdin's projections of the states", "program": "our DFT code", "known_error": "In our tests on 61 crystals, our DFT code and VASP agreed within 0.05 eV on a centre and 1 point on a share nine times in ten, but another choice of orbitals often changes a share by 10 to 60% of itself, and typically moves a centre by 0.1 eV, or by 0.3 for an early metal's d and 0.7 for a metal's p."}, "notes": ["Our DFT code projects the states on free atoms' orbitals, made orthogonal by Löwdin's method, and our own script averages over energy, so counts and shares are approximate.", "A shell's centre is the mean energy of the middle 80% of its filled states, over all its element's atoms, and its marks are the means around their 10% and 90% points. Its count includes its share of the bonds, so a formally empty shell has one too.", "Energies are from the Fermi level, and states are counted down to −12 eV, or −17 for V 3d and S 3p. A shell may have gaps between its marks, so its centre is a mean and needn't be a level. Weight in a distant band can pull a mark far out, and the centre too.", "Densities of states are of both spins, and are converged to about 5%, except beside narrow peaks and in dips. Those at the Fermi level are averaged over about 0.1 eV, so beside a steep edge they take in its tail.", "The rest of the states lies in shells that aren't named, such as most elements' outer s, or in no orbital, as between the atoms. Most metals' empty p shells aren't projected on, so their neighbours' counts and shares take in part of that weight.", "The remaining notes are on the crystal's structure and ground state.", "Without a U, r²SCAN can turn an insulating sulfide or selenide with moments into a metal, as r²SCAN did GaV₄S₈ in our tests, though most such metals had no gap in HSE06 either.", "r²SCAN can give a metal moments that are too large, or that the real one lacks, and can choose the wrong order."], "caution": "The crystal's structure or ground state is in some doubt; see the notes after the results.", "structure": {"cell": {"a": 5.626, "c": 12.377}, "sites": [["Mn", "2c", "1/3", "2/3", 0.25], ["V", "2a", 0, 0, 0], ["V", "4f", "1/3", "2/3", 0.5006], ["S", "12i", 0.0013, 0.333, 0.6178]], "relaxed_in": "r²SCAN", "starting_structure": "a guess, made by putting other elements into another crystal's structure, and relaxing or resizing it with learned potentials"}, "values": {"filled_shells": {"Mn 3d": {"electrons_per_atom": 5.3, "centre_eV": -3.35, "lower_mark_eV": -5.3, "upper_mark_eV": -1.3}, "V 3d": {"electrons_per_atom": 3.9, "centre_eV": -2.43, "lower_mark_eV": -6.7, "upper_mark_eV": -0.4}, "S 3p": {"electrons_per_atom": 4.6, "centre_eV": -3.87, "lower_mark_eV": -6.0, "upper_mark_eV": -1.8}}, "states_at_the_fermi_level_per_eV_per_atom": 0.36, "mean_states_per_eV_per_atom_in_ranges_from_the_fermi_level": {"−1.5 to 0 eV": 0.47, "−0.3 to 0 eV": 0.44, "0 to 0.3 eV": 0.26, "0 to 1.5 eV": 0.38}, "shares_at_the_fermi_level_percent": {"V 3d": 77, "S 3p": 14, "Mn 3d": 4, "the rest": 5}, "states_at_the_fermi_level_per_eV_per_atom_of_its_element": {"Mn 3d": 0.13, "V 3d": 0.93, "S 3p": 0.083}}, "ground_state": {"method": "r²SCAN", "program": "our DFT code", "energy_above_hull_meV_per_atom": 39, "magnetic_order": "antiferromagnetic"}, "notes_on_the_results": {"notes": ["Within 1.5 eV of the Fermi level the density of states, per eV and atom and averaged over about 0.1 eV, is highest (1.06) at the upper end of that range. Within 1.5 eV of the Fermi level it is lowest (0.010) at +0.55 eV.", "The remaining notes are on the crystal's structure and ground state.", "In its magnetic order, a distortion shifts atoms by up to 0.01 Å, which is averaged out in the structure that is given."]}, "run_times": {"this_property": ["Our DFT code, r²SCAN single point with density of states (40 atoms, 84 k-points, 504-point k-mesh for the density of states, spin-polarised): 19 min on 16 vCPUs (AMD EPYC)."]}}